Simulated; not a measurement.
{"formula": "Ca2Pd7Si4", "space_group": "Pmn2_1", "property": "plasma frequency and Fermi velocity", "method": {"name": "r²SCAN", "program": "The DFT code and BoltzTraP2 26.3.1", "known_error": "In our tests on 28 metals, its plasma frequencies missed the measured ones by 13% in the median and were mostly too high, most of all in the magnets Fe and FeSn, at 1.7 and 2.6 times the measured."}, "notes": ["BoltzTraP2 interpolated the bands from 1536 irreducible k-points. The sums over the Fermi surface are at 300 K, without spin–orbit coupling. The plasma frequency is Drude's, unscreened. All electrons are taken to have one mean free path λ, which isn't calculated. Correlations that make electrons heavier are left out."], "structure": {"cell": {"a": 3.94, "b": 9.863, "c": 11.213}, "sites": [["Ca", "2a", 0, 0.049, 0], ["Ca", "2a", 0, 0.4439, 0.2264], ["Pd", "2a", 0, 0.079, 0.6936], ["Pd", "2a", 0, 0.192, 0.4246], ["Pd", "2a", 0, 0.3986, 0.931], ["Pd", "2a", 0, 0.441, 0.5341], ["Pd", "2a", 0, 0.7461, 0.1043], ["Pd", "2a", 0, 0.7819, 0.3463], ["Pd", "2a", 0, 0.805, 0.7378], ["Si", "2a", 0, 0.0286, 0.2733], ["Si", "2a", 0, 0.3146, 0.7273], ["Si", "2a", 0, 0.6525, 0.9129], ["Si", "2a", 0, 0.6884, 0.5463]], "relaxed_in": "r²SCAN", "starting_structure": "a guess, made by putting other elements into another crystal's structure, and relaxing or resizing it with learned potentials"}, "values": {"plasma_frequency_eV": 2.98, "rms_fermi_velocity_1e5_m_per_s": 4.15, "resistivity_times_mean_free_path_1e-16_ohm_m2": 24.0, "lowest_plasma_frequency_eV": 2.23, "highest_plasma_frequency_eV": 3.77, "resistivity_times_mean_free_path_along_best_axis_1e-16_ohm_m2": 14.5, "resistivity_times_mean_free_path_along_worst_axis_1e-16_ohm_m2": 37.7}, "ground_state": {"method": "r²SCAN", "program": "dft", "energy_above_hull_meV_per_atom": 0, "magnetic_order": "none"}, "notes_on_the_results": {"notes": ["The plasma frequency is 3.77 eV along a, 2.73 along c and 2.23 along b, with a root mean square of 2.98. On their own k-mesh, these sums have 0.33 states per eV and atom at the Fermi level.", "The resistivity times λ is 14.5 × 10⁻¹⁶ Ω m² along a, 33.6 along c and 37.7 along b, with a harmonic mean of 24.0."]}, "run_times": {"this_property": ["r²SCAN single point with band energies, 12 runs (26 atoms, 108 k-points): from 29 s (bands at 46 k-points) to 2.9 min (bands at 512 k-points) on 16 vCPUs, summing to 23 min.", "BoltzTraP2, band interpolation and Boltzmann transport, 5 runs (26 atoms): from 3 s (11 bands, 46 irreducible k-points) to 14 s (12 bands, 1,536 irreducible k-points) on 4 vCPUs (Intel Xeon), summing to 27 s.", "Together these used 6.1 vCPU-hours."]}}